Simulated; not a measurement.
{"material": "Pm-3m Ba₃SnO(110) on P6₃/mmc MoS₂(0001)", "family": "metals on semiconductors and insulators", "design": {"substrate": "MoS2", "film": "Ba3SnO", "fit": 1}, "method": "One abrupt interface between two stoichiometric slabs in vacuum, at 0 K, with the film strained to the substrate. Indices are on the axes of each space group's standard setting. Each crystal was relaxed beforehand in r²SCAN+rVV10 in VASP. The learned potential PET-MAD ranked its faces and endings, and with D3 chose the arrangement, and but for magnetic metals and some other magnets set the film's thinning and inner displacements and each slab's far face, which DFT holds as they are. r²SCAN+rVV10 in our DFT code (PAW, 480 eV, dipole correction) relaxed up to 6 Å on each side of the interface, and the same atoms of each slab alone, for up to three pairs of endings. The values are those of the pair with the highest work of separation less the cost of its two cuts, which is the potential's less what the bare slabs gain in DFT. Band edges are those of the unstrained bulk crystals in HSE06, plus any spin–orbit shift from r²SCAN in VASP, lined up by the atoms' potentials in each slab's middle, and followed to the interface along any field there.", "check_against_measurements": {"summary": "The barriers were compared with published measurements on 249 pairs, whatever face was measured and with a pair's two barriers related by its measured gap, and were 0.45 eV off for electrons and 0.53 for holes (root mean square), with the largest misses on wide gaps. Their differences between two substrates under one metal beat predicting none, though for electrons only narrowly without the gaps of over 5 eV, but those between two metals on one substrate didn't: they were 0.44 eV off against 0.38, though 70% of those measured at 0.2 eV or more had the right sign. The works were compared with those of 62 pairs, mostly from liquid drops on ceramics or glass and then raised by 28% (the median by which the solid metals' calculated surface energies exceed their liquids' measured surface tensions), and were 0.76 J/m² too high on average, most of all on nitrides, SiC and diamond, and their differences were worse than predicting none (1.04 against 0.54 J/m²). The dipole is unchecked. Where two metals' barriers were calculated to differ by 0.65 eV or more, the measured difference was typically a third of that, so a ranking of metals is the calculation's, and may not hold in real contacts. The 25 electron barriers that were calculated at 0.6 eV or less, with 1.5 eV or more for holes, were 0.5 eV too low on average. About a fifth of the library was added after this comparison: most of its magnets, ordered alloys and semimetals, every crystal of over 24 atoms, and those with Pr, Nd or a noble gas. Eleven electron barriers with those metals, seven of them Cr's, were then 0.77 eV off, or 0.43 without Cr on BN, which was 2.2 eV too low. Three more were stopped unfinished.", "properties": {"electron barrier": {"bar": "missed, with an error in a change of substrate of 0.63 eV, against a bar of 0.40 and 1.31 for predicting no change", "least_change_taken_as_resolved": "0.65 eV"}, "hole barrier": {"bar": "missed, with an error in a change of substrate of 0.80 eV, against a bar of 0.40 and 1.71 for predicting no change", "least_change_taken_as_resolved": "0.8 eV"}}, "failed": {"a barrier's change between two metals on one substrate": "an error of 0.44 eV, against a bar of 0.40 and 0.38 for predicting no change", "work of separation": "an error in a change of 1.04 J/m², against a bar of 0.45 and 0.54 for predicting no change"}}, "known_limit": "Against measurements of liquid metals on crystals with a gap, this method's works of separation did worse than predicting no change. They are those of ideal, clean faces, and can be many times the measured ones, above all on diamond, SiC and nitrides.", "warnings": ["Nothing tests how far the two crystals would react in time, or whether this interface could be grown. Other faces, endings or oxygen contents can give very different values."], "caution": "Some of these results are doubtful; see the notes after them.", "substrate": {"formula": "MoS2", "space_group": "P6_3/mmc", "lattice_lengths_A": [3.175, 3.175, 12.402], "face": "(0001)", "cells_in_the_ending": 1, "outer_planes_before_relaxing": "S, Mo at 1.6 Å", "on_the_relaxed_bare_face": "each element's outermost atom lies at a depth of 0.0 Å for S and 1.6 Å for Mo", "hse06_gap_eV": 1.45, "r2scan_rvv10_gap_without_spin_orbit_coupling_eV": 1.01, "spin_orbit_coupling_included": true, "bare_ionisation_energy_eV": 5.73, "bare_electron_affinity_eV": 4.29}, "film": {"formula": "Ba3SnO", "space_group": "Pm-3m", "lattice_lengths_A": [5.438, 5.438, 5.438], "face": "(110)", "cells_in_the_ending": 1, "outer_planes_before_relaxing": "Ba, BaSnO at 1.9 Å (the cut goes through a plane of Ba₂, and leaves it partly filled, with Ba)", "on_the_relaxed_bare_face": "each element's outermost atom lies at a depth of 0.0 Å for Ba, 1.4 Å for O and 1.8 Å for Sn", "note": "The lattice lengths are the unstrained crystal's, and the bare levels the strained film's.", "bare_work_function_eV": 1.72}, "fit": "2 cells of Ba₃SnO(110) on 10 of MoS₂(0001), with [001] along [1-100], in 87.3 Å² and 150 atoms; the film is strained by +3.2% and +1.1% in the plane and −1.1% along its normal", "values": {"electron_barrier_eV": 0.35, "hole_barrier_eV": 1.1, "work_of_separation_J_per_m2": 0.68, "shortest_distance_across_A": 3.05, "interface_dipole_eV": -2.91}, "standard_errors": {"electron_barrier_eV": 0.15, "hole_barrier_eV": 0.15, "interface_dipole_eV": 0.15}, "definitions": {"electron_barrier_eV": "The substrate's conduction edge less the Fermi level.", "hole_barrier_eV": "The Fermi level less the substrate's valence edge.", "work_of_separation_J_per_m2": "The energy to part the interface into two relaxed slabs, with the film still strained.", "shortest_distance_across_A": "The shortest distance between an atom of the substrate and one of the film.", "interface_dipole_eV": "How far joining raises the film's levels against the substrate's, from where a common vacuum level puts them.", "standard_errors": "Rough allowances for tied endings, a field in a slab, charge in r²SCAN's bands or a semimetal's gap on the k-mesh. They aren't statistical, and leave out the method's own error."}, "search": ["the learned potential PET-MAD, with D3's dispersion, relaxed 32 placings, and has a work of separation of 0.89 J/m² for this one", "MoS₂ ends, before relaxing and in one cell of its face, in S, Mo at 1.6 Å", "Ba₃SnO ends, before relaxing and in one cell of its face, in Ba, BaSnO at 1.9 Å (the cut goes through a plane of Ba₂, and leaves it partly filled, with Ba)"], "other_endings": [], "bonding": "shortest distance across 3.05 Å (Ba–S, the film's atom first); contacts within 1.17 times their covalent radii and 0.7 Å of both atoms' shortest: Ba–S 11.5 per nm² at 3.05–3.71 Å", "structure": {"cell_A": [[0.0, 5.499, 0.0], [-15.874, 0.0, 0.0], [0.0, 0.0, 48.0]], "symbols": "S Mo S S Mo S S Mo S S Mo S S Mo S S Mo S S Mo S S Mo S S Mo S S Mo S S Mo S S Mo S S Mo S S Mo S S Mo S S Mo S S Mo S S Mo S S Mo S S Mo S S Mo S S Mo S S Mo S S Mo S S Mo S S Mo S S Mo S S Mo S S Mo S S Mo S S Mo S S Mo S S Mo S S Mo S S Mo S S Mo S S Mo S S Mo S S Mo S S Mo S Ba Ba Sn O Ba Ba Ba Sn O Ba Ba Ba Sn O Ba Ba Ba Sn O Ba Ba Ba Sn O Ba Ba Ba Sn O Ba", "substrate_atoms": 120, "positions_from_the_learned_potential_A": [[-11.11, 0.92, 6.6], [-12.7, 1.83, 8.15], [-11.11, 0.92, 9.71], [-12.7, 1.83, 12.76], [-11.11, 0.92, 14.32], [-12.7, 1.83, 15.87], [-11.11, 0.92, 18.96], [-12.7, 1.83, 20.52], [-11.11, 0.92, 22.07], [-12.69, 1.84, 25.07], [-11.12, 0.9, 26.62], [-12.69, 1.84, 28.19], [-12.7, 3.67, 6.6], [-14.29, 4.58, 8.15], [-12.7, 3.67, 9.71], [-14.29, 4.58, 12.76], [-12.7, 3.67, 14.32], [-14.29, 4.58, 15.87], [-12.7, 3.67, 18.96], [-14.29, 4.58, 20.52], [-12.7, 3.67, 22.07], [-14.27, 4.59, 25.06], [-12.7, 3.67, 26.64], [-14.29, 4.59, 28.19], [-7.94, 0.92, 6.6], [-9.53, 1.83, 8.15], [-7.94, 0.92, 9.71], [-9.52, 1.83, 12.76], [-7.94, 0.92, 14.32], [-9.52, 1.83, 15.87], [-7.94, 0.92, 18.96], [-9.52, 1.83, 20.52], [-7.94, 0.92, 22.07], [-9.52, 1.82, 25.07], [-7.92, 0.91, 26.63], [-9.52, 1.78, 28.15], [-9.53, 3.67, 6.6], [-11.11, 4.58, 8.15], [-9.53, 3.67, 9.71], [-11.11, 4.58, 12.76], [-9.52, 3.67, 14.32], [-11.11, 4.58, 15.87], [-9.52, 3.67, 18.96], [-11.11, 4.58, 20.52], [-9.52, 3.67, 22.07], [-11.11, 4.57, 25.07], [-9.53, 3.66, 26.64], [-11.13, 4.59, 28.19], [-4.76, 0.92, 6.6], [-6.35, 1.83, 8.15], [-4.76, 0.92, 9.71], [-6.35, 1.83, 12.76], [-4.76, 0.92, 14.32], [-6.35, 1.83, 15.87], [-4.76, 0.92, 18.96], [-6.35, 1.83, 20.52], [-4.76, 0.92, 22.07], [-6.35, 1.83, 25.07], [-4.76, 0.92, 26.63], [-6.35, 1.84, 28.2], [-6.35, 3.67, 6.6], [-7.94, 4.58, 8.15], [-6.35, 3.67, 9.71], [-7.94, 4.58, 12.76], [-6.35, 3.67, 14.32], [-7.94, 4.58, 15.87], [-6.35, 3.67, 18.96], [-7.94, 4.58, 20.52], [-6.35, 3.67, 22.07], [-7.93, 4.57, 25.08], [-6.34, 3.66, 26.64], [-7.91, 4.58, 28.18], [-1.59, 0.92, 6.6], [-3.18, 1.83, 8.15], [-1.59, 0.92, 9.71], [-3.17, 1.83, 12.76], [-1.59, 0.92, 14.32], [-3.17, 1.83, 15.87], [-1.59, 0.92, 18.96], [-3.17, 1.83, 20.52], [-1.59, 0.92, 22.07], [-3.18, 1.84, 25.05], [-1.59, 0.94, 26.6], [-3.17, 1.83, 28.18], [-3.18, 3.67, 6.6], [-4.76, 4.58, 8.15], [-3.18, 3.67, 9.71], [-4.76, 4.58, 12.76], [-3.17, 3.67, 14.32], [-4.76, 4.58, 15.87], [-3.17, 3.67, 18.96], [-4.76, 4.58, 20.52], [-3.17, 3.67, 22.07], [-4.77, 4.59, 25.07], [-3.18, 3.67, 26.61], [-4.75, 4.58, 28.19], [-14.29, 0.92, 6.6], [-0.0, 1.83, 8.15], [-14.29, 0.92, 9.71], [-0.0, 1.83, 12.76], [-14.29, 0.92, 14.32], [-0.0, 1.83, 15.87], [-14.29, 0.92, 18.96], [-0.0, 1.83, 20.52], [-14.29, 0.92, 22.07], [-15.86, 1.84, 25.05], [-14.28, 0.92, 26.63], [-15.87, 1.84, 28.16], [-0.0, 3.67, 6.6], [-1.59, 4.58, 8.15], [-0.0, 3.67, 9.71], [-1.59, 4.58, 12.76], [-0.0, 3.67, 14.32], [-1.59, 4.58, 15.87], [-0.0, 3.67, 18.96], [-1.59, 4.58, 20.52], [-0.0, 3.67, 22.07], [-1.59, 4.59, 25.05], [-15.86, 3.68, 26.61], [-1.58, 4.63, 28.12], [-1.86, 3.24, 41.4], [-4.36, 0.49, 39.93], [-8.41, 0.49, 39.76], [-3.89, 3.24, 39.93], [-6.52, 3.24, 38.26], [-2.54, 3.24, 37.77], [-8.25, 0.49, 36.12], [-4.29, 0.49, 36.12], [-8.25, 3.24, 36.12], [-2.58, 3.16, 34.16], [-6.38, 3.28, 34.16], [-4.71, 0.76, 31.29], [-8.26, 0.6, 32.63], [-3.83, 2.91, 32.05], [-1.57, 3.11, 30.78], [-9.79, 3.24, 41.4], [-12.3, 0.49, 39.93], [-0.47, 0.49, 39.76], [-11.82, 3.24, 39.93], [-14.46, 3.24, 38.26], [-10.48, 3.24, 37.77], [-0.32, 0.49, 36.12], [-12.22, 0.49, 36.12], [-0.31, 3.24, 36.12], [-10.52, 3.29, 34.16], [-14.31, 3.19, 34.16], [-12.65, 0.24, 31.34], [-0.31, 0.39, 32.63], [-11.78, 3.57, 32.07], [-9.54, 3.4, 30.74]], "relaxed_positions_A": [[-11.11, 0.92, 6.6], [-12.7, 1.83, 8.15], [-11.11, 0.92, 9.71], [-12.7, 1.83, 12.76], [-11.11, 0.92, 14.32], [-12.7, 1.83, 15.87], [-11.11, 0.92, 18.96], [-12.7, 1.83, 20.52], [-11.11, 0.92, 22.07], [-12.7, 1.84, 25.12], [-11.12, 0.91, 26.67], [-12.7, 1.83, 28.25], [-12.7, 3.67, 6.6], [-14.29, 4.58, 8.15], [-12.7, 3.67, 9.71], [-14.29, 4.58, 12.76], [-12.7, 3.67, 14.32], [-14.29, 4.58, 15.87], [-12.7, 3.67, 18.96], [-14.29, 4.58, 20.52], [-12.7, 3.67, 22.07], [-14.28, 4.59, 25.11], [-12.71, 3.67, 26.68], [-14.29, 4.59, 28.26], [-7.94, 0.92, 6.6], [-9.53, 1.83, 8.15], [-7.94, 0.92, 9.71], [-9.52, 1.83, 12.76], [-7.94, 0.92, 14.32], [-9.52, 1.83, 15.87], [-7.94, 0.92, 18.96], [-9.52, 1.83, 20.52], [-7.94, 0.92, 22.07], [-9.52, 1.83, 25.13], [-7.91, 0.9, 26.68], [-9.52, 1.78, 28.21], [-9.53, 3.67, 6.6], [-11.11, 4.58, 8.15], [-9.53, 3.67, 9.71], [-11.11, 4.58, 12.76], [-9.52, 3.67, 14.32], [-11.11, 4.58, 15.87], [-9.52, 3.67, 18.96], [-11.11, 4.58, 20.52], [-9.52, 3.67, 22.07], [-11.11, 4.57, 25.13], [-9.52, 3.66, 26.69], [-11.13, 4.59, 28.25], [-4.76, 0.92, 6.6], [-6.35, 1.83, 8.15], [-4.76, 0.92, 9.71], [-6.35, 1.83, 12.76], [-4.76, 0.92, 14.32], [-6.35, 1.83, 15.87], [-4.76, 0.92, 18.96], [-6.35, 1.83, 20.52], [-4.76, 0.92, 22.07], [-6.34, 1.83, 25.12], [-4.77, 0.92, 26.68], [-6.35, 1.82, 28.27], [-6.35, 3.67, 6.6], [-7.94, 4.58, 8.15], [-6.35, 3.67, 9.71], [-7.94, 4.58, 12.76], [-6.35, 3.67, 14.32], [-7.94, 4.58, 15.87], [-6.35, 3.67, 18.96], [-7.94, 4.58, 20.52], [-6.35, 3.67, 22.07], [-7.93, 4.57, 25.12], [-6.35, 3.65, 26.69], [-7.91, 4.59, 28.25], [-1.59, 0.92, 6.6], [-3.18, 1.83, 8.15], [-1.59, 0.92, 9.71], [-3.17, 1.83, 12.76], [-1.59, 0.92, 14.32], [-3.17, 1.83, 15.87], [-1.59, 0.92, 18.96], [-3.17, 1.83, 20.52], [-1.59, 0.92, 22.07], [-3.19, 1.85, 25.11], [-1.58, 0.95, 26.65], [-3.18, 1.84, 28.23], [-3.18, 3.67, 6.6], [-4.76, 4.58, 8.15], [-3.18, 3.67, 9.71], [-4.76, 4.58, 12.76], [-3.17, 3.67, 14.32], [-4.76, 4.58, 15.87], [-3.17, 3.67, 18.96], [-4.76, 4.58, 20.52], [-3.17, 3.67, 22.07], [-4.77, 4.59, 25.12], [-3.17, 3.68, 26.67], [-4.75, 4.58, 28.25], [-14.29, 0.92, 6.6], [-0.0, 1.83, 8.15], [-14.29, 0.92, 9.71], [0.0, 1.83, 12.76], [-14.29, 0.92, 14.32], [0.0, 1.83, 15.87], [-14.29, 0.92, 18.96], [0.0, 1.83, 20.52], [-14.29, 0.92, 22.07], [-15.85, 1.85, 25.11], [-14.28, 0.91, 26.68], [-15.86, 1.84, 28.23], [-0.0, 3.67, 6.6], [-1.59, 4.58, 8.15], [-0.0, 3.67, 9.71], [-1.59, 4.58, 12.76], [0.0, 3.67, 14.32], [-1.59, 4.58, 15.87], [0.0, 3.67, 18.96], [-1.59, 4.58, 20.52], [0.0, 3.67, 22.07], [-1.58, 4.6, 25.11], [-15.86, 3.68, 26.67], [-1.58, 4.64, 28.19], [-1.85, 3.24, 41.38], [-4.35, 0.49, 39.91], [-8.4, 0.49, 39.74], [-3.88, 3.24, 39.91], [-6.51, 3.24, 38.24], [-2.53, 3.24, 37.75], [-8.24, 0.49, 36.1], [-4.28, 0.49, 36.1], [-8.24, 3.24, 36.1], [-2.57, 3.2, 34.18], [-6.37, 3.29, 34.14], [-4.7, 0.71, 31.4], [-8.27, 0.6, 32.57], [-3.87, 2.94, 32.08], [-1.59, 3.08, 30.81], [-9.78, 3.24, 41.38], [-12.29, 0.49, 39.91], [-0.46, 0.49, 39.74], [-11.81, 3.24, 39.91], [-14.44, 3.24, 38.24], [-10.47, 3.24, 37.75], [-0.31, 0.49, 36.1], [-12.21, 0.49, 36.1], [-0.3, 3.24, 36.1], [-10.5, 3.27, 34.19], [-14.3, 3.2, 34.14], [-12.61, 0.3, 31.47], [-0.32, 0.38, 32.58], [-11.83, 3.53, 32.11], [-9.56, 3.4, 30.8]], "largest_force_eV_per_A": 0.035}, "notes_on_the_results": {"warnings": ["Ba₃SnO has few states at its Fermi level, which its faces, strain or doping can therefore move, and it's calculated without spin–orbit coupling. On this k-mesh its slab shows a gap of 0.30 eV, within which that level is unsure, and the standard errors allow half of it."]}, "run_times": ["structure search with the learned potential PET-MAD and D3 (150 atoms): 253 s on 16 vCPUs (AMD EPYC).", "r²SCAN+rVV10 potentials and edges of a bulk crystal in our DFT code (6 atoms): 5 s on 16 vCPUs (Intel Xeon).", "HSE06 band edges of a bulk crystal in our DFT code (6 atoms): 6 s on 16 vCPUs (AMD EPYC).", "r²SCAN+rVV10 relaxation of a slab in our DFT code, 2 runs (120 to 150 atoms): 74 to 883 s each on 16 vCPUs (Intel Xeon).", "r²SCAN+rVV10 single point of a slab in our DFT code, 2 runs (120 to 150 atoms): 161 to 466 s each on 60 vCPUs (Intel Xeon).", "r²SCAN+rVV10 relaxation of a slab in our DFT code (30 atoms): 140 s on 16 vCPUs (Intel Xeon).", "r²SCAN+rVV10 single point of a slab in our DFT code (30 atoms): 269 s on 16 vCPUs (Intel Xeon)."]}